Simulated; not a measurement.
{"series": "Core-level shifts of the host's atoms around a guest on a site of Al next to Si on a site of Al in zinc-blende AlAs", "what_changes": "the guest and the charge, and with them at times the shape or the kind of site", "about": "These values are gathered from the members' own records, and the series may have further members that aren't given here. A pair of members is compared in the methods that have both. The methods disagree on it if two put it in opposite orders, each by more than any stated margin, and it's otherwise too close to tell if one is within that margin. Signs are counted likewise. A percentage is null where the mean size is within the margin. Agreement between methods doesn't show that they're right.", "quantities": [{"quantity": "the As 3d shift of any As that is bonded to H, or else of the defect's own As, or else of the one whose bonds it changes most, or if our count of bonds finds none, of the one within 5.5 Å that has the largest initial-state shift, against its own site in the perfect crystal (or, if it's on none, the mean of the sites), in eV", "methods_and_checks": ["Each is a ΔSCF shift in VASP, with a whole core hole, on r²SCAN's structure in a cell of 216 sites, and is positive for a higher binding energy. A small v is a vacancy. This method missed its lab check: r²SCAN's shifts of hosts' atoms were a mean 56% off those measured for the same bonds at surfaces, at interfaces and in films, mostly too large at charged defects and too small at neutral ones, and its shifts of guests were 89% off. That of Si–H in silicon had the wrong sign, and no metal's line was checked. This PAW file for As freezes the shallow 3d shell that holds the hole, which can put its shifts off, above all beside O or F. With one k-point, atoms that should be alike beside a deep defect in silicon can differ in their places and shifts, and the most shifted of them is the one given. This host has shown the same error."], "members": [{"member": "Be_Al–Si_Al(0)", "note": "The As is on or near a site of its own, 2.4 Å from the nearest part of the defect, and has 1 Be at 2.35 Å, 1 Si at 2.38 Å and 2 Al at 2.49 Å. Another As's initial-state shift in r²SCAN is the other way, -0.31 eV against this one's +0.29.", "r²SCAN": 0.23, "HSE06": 0.24, "PBEsol": 0.21}, {"member": "Si_Al–Si_Al(0)", "note": "The As is on or near a site of its own, 2.3 Å from the nearest part of the defect, and has 1 Si at 2.34 Å and 2 Al at 2.46 Å. Another As's initial-state shift in r²SCAN is the other way, +0.49 eV against this one's -0.21.", "r²SCAN": -0.27, "HSE06": -0.27, "PBEsol": -0.24}], "agreement": {"margin": 0.1, "all methods": {"on_each_member's_sign": {"agree": 2, "disagree": 0}, "on_each_pair's_order": {"agree": 1, "disagree": 0}}, "HSE06 against r²SCAN": {"on_each_member's_sign": {"agree": 2, "disagree": 0}, "on_each_pair's_order": {"agree": 1, "disagree": 0}, "mean_difference": 0.005, "mean_absolute_difference_as_percent_of_the_mean_size": 2.0, "mean_absolute_difference_in_changes_between_members_as_percent_of_their_mean_size": 2.0}, "PBEsol against r²SCAN": {"on_each_member's_sign": {"agree": 2, "disagree": 0}, "on_each_pair's_order": {"agree": 1, "disagree": 0}, "mean_difference": 0.005, "mean_absolute_difference_as_percent_of_the_mean_size": 10.0, "mean_absolute_difference_in_changes_between_members_as_percent_of_their_mean_size": 10.0}}}]}